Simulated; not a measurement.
{"formula": "GeNb2O6", "space_group": "R3", "property": "infrared spectrum", "method": {"name": "r²SCAN, from the harmonic vibrations at Γ and the Born charges", "program": "dft", "known_error": "In our tests of r²SCAN on 200 measured infrared and Raman lines of 41 crystals, half of the frequencies were within 1.6% and nine in ten within 7%, soft ones worst, but no intensity was compared with a measurement."}, "notes": ["By symmetry, the optical modes are 26A + 26E, seen in both Raman and infrared spectra.", "Only a few kinds of bond are examined in naming a mode's motion, so it may also stretch others.", "The lines are at their harmonic, transverse frequencies. Stability away from Γ wasn't calculated. Intensities are areas, averaged over directions and for a mole of the formula as it's written. A relative one has the largest as 100. Brackets give the direction of the field that is absorbed. Only the main shares of the kinetic energy are given.", "The remaining notes are on the crystal's structure and ground state.", "The gap in r²SCAN is typically 20 to 30% too narrow, by our tests."], "caution": "The crystal's structure or ground state is in some doubt; see the notes after the results.", "structure": {"cell": {"a": 10.488, "c": 11.602}, "sites": [["Ge", "3a", 0, 0, 0], ["Ge", "3a", 0, 0, 0.2357], ["Ge", "3a", 0, 0, 0.5684], ["Nb", "9b", 0.0031, 0.657, 0.8131], ["Nb", "9b", 0.017, 0.3392, 0.1092], ["O", "9b", 0.0214, 0.5107, 0.428], ["O", "9b", 0.0514, 0.6772, 0.9641], ["O", "9b", 0.0508, 0.3797, 0.9576], ["O", "9b", 0.0836, 0.1675, 0.113], ["O", "9b", 0.1814, 0.3651, 0.4883], ["O", "9b", 0.194, 0.0979, 0.4863]], "relaxed_in": "r²SCAN", "starting_structure": "a guess, made by putting other elements into another crystal's structure, and relaxing or resizing it with learned potentials"}, "values": {"infrared_active_lines": 52, "strongest_line_cm-1": 645, "its_intensity_km_per_mol": 3459, "total_intensity_km_per_mol": 17140, "highest_polar_longitudinal_frequency_cm-1": 959, "lines": [{"frequency_cm-1": 65, "symmetry": "E (⊥ c)", "relative_intensity": 5, "raman_active": true, "kinetic_energy": "Ge 93%"}, {"frequency_cm-1": 82, "symmetry": "A (∥ c)", "relative_intensity": 0, "raman_active": true, "kinetic_energy": "Nb 95%"}, {"frequency_cm-1": 95, "symmetry": "A (∥ c)", "relative_intensity": 0, "raman_active": true, "kinetic_energy": "Nb 87%"}, {"frequency_cm-1": 106, "symmetry": "E (⊥ c)", "relative_intensity": 4, "raman_active": true, "kinetic_energy": "Ge 51%, Nb 27%, O 21%"}, {"frequency_cm-1": 110, "symmetry": "A (∥ c)", "relative_intensity": 0, "raman_active": true, "kinetic_energy": "Ge 54%, O 33%"}, {"frequency_cm-1": 118, "symmetry": "E (⊥ c)", "relative_intensity": 1, "raman_active": true, "kinetic_energy": "O 59%, Ge 23%, Nb 17%"}, {"frequency_cm-1": 131, "symmetry": "E (⊥ c)", "relative_intensity": 31, "raman_active": true, "kinetic_energy": "Ge 46%, O 34%, Nb 20%"}, {"frequency_cm-1": 132, "symmetry": "A (∥ c)", "relative_intensity": 0, "raman_active": true, "kinetic_energy": "Nb 88%"}, {"frequency_cm-1": 138, "symmetry": "A (∥ c)", "relative_intensity": 0, "raman_active": true, "kinetic_energy": "Ge 64%, O 32%"}, {"frequency_cm-1": 164, "symmetry": "E (⊥ c)", "relative_intensity": 15, "raman_active": true, "kinetic_energy": "O 66%, Nb 30%"}, {"frequency_cm-1": 171, "symmetry": "E (⊥ c)", "relative_intensity": 13, "raman_active": true, "kinetic_energy": "O 54%, Nb 37%"}, {"frequency_cm-1": 180, "symmetry": "A (∥ c)", "relative_intensity": 2, "raman_active": true, "kinetic_energy": "O 41%, Nb 33%, Ge 26%"}, {"frequency_cm-1": 191, "symmetry": "E (⊥ c)", "relative_intensity": 3, "raman_active": true, "kinetic_energy": "Nb 48%, O 35%, Ge 17%"}, {"frequency_cm-1": 192, "symmetry": "A (∥ c)", "relative_intensity": 0, "raman_active": true, "kinetic_energy": "O 86%"}, {"frequency_cm-1": 213, "symmetry": "A (∥ c)", "relative_intensity": 0, "raman_active": true, "kinetic_energy": "O 91%"}, {"frequency_cm-1": 214, "symmetry": "E (⊥ c)", "relative_intensity": 9, "raman_active": true, "kinetic_energy": "O 67%, Nb 31%"}, {"frequency_cm-1": 217, "symmetry": "E (⊥ c)", "relative_intensity": 4, "raman_active": true, "kinetic_energy": "O 61%, Nb 30%"}, {"frequency_cm-1": 233, "symmetry": "E (⊥ c)", "relative_intensity": 47, "raman_active": true, "kinetic_energy": "O 53%, Nb 39%"}, {"frequency_cm-1": 235, "symmetry": "A (∥ c)", "relative_intensity": 1, "raman_active": true, "kinetic_energy": "O 70%, Nb 27%"}, {"frequency_cm-1": 244, "symmetry": "E (⊥ c)", "relative_intensity": 12, "raman_active": true, "kinetic_energy": "O 60%, Nb 39%"}, {"frequency_cm-1": 248, "symmetry": "A (∥ c)", "relative_intensity": 0, "raman_active": true, "kinetic_energy": "O 82%, Nb 18%"}, {"frequency_cm-1": 268, "symmetry": "A (∥ c)", "relative_intensity": 6, "raman_active": true, "kinetic_energy": "O 48%, Ge 46%"}, {"frequency_cm-1": 276, "symmetry": "A (∥ c)", "relative_intensity": 1, "raman_active": true, "kinetic_energy": "O 66%, Ge 33%"}, {"frequency_cm-1": 285, "symmetry": "E (⊥ c)", "relative_intensity": 0, "raman_active": true, "kinetic_energy": "O 76%, Nb 21%"}, {"frequency_cm-1": 292, "symmetry": "E (⊥ c)", "relative_intensity": 21, "raman_active": true, "kinetic_energy": "O 71%, Nb 26%"}, {"frequency_cm-1": 313, "symmetry": "E (⊥ c)", "relative_intensity": 6, "raman_active": true, "kinetic_energy": "O 90%"}, {"frequency_cm-1": 324, "symmetry": "A (∥ c)", "relative_intensity": 9, "raman_active": true, "kinetic_energy": "O 83%"}, {"frequency_cm-1": 329, "symmetry": "E (⊥ c)", "relative_intensity": 13, "raman_active": true, "kinetic_energy": "O 79%, Nb 18%"}, {"frequency_cm-1": 329, "symmetry": "A (∥ c)", "relative_intensity": 10, "raman_active": true, "kinetic_energy": "O 76%, Ge 16%"}, {"frequency_cm-1": 345, "symmetry": "E (⊥ c)", "relative_intensity": 3, "raman_active": true, "kinetic_energy": "O 84%, Nb 16%"}, {"frequency_cm-1": 361, "symmetry": "A (∥ c)", "relative_intensity": 2, "raman_active": true, "kinetic_energy": "O 75%, Nb 25%"}, {"frequency_cm-1": 370, "symmetry": "E (⊥ c)", "relative_intensity": 0, "raman_active": true, "kinetic_energy": "O 86%"}, {"frequency_cm-1": 377, "symmetry": "A (∥ c)", "relative_intensity": 0, "raman_active": true, "kinetic_energy": "O 95%"}, {"frequency_cm-1": 411, "symmetry": "E (⊥ c)", "relative_intensity": 6, "raman_active": true, "kinetic_energy": "O 61%, Nb 39%"}, {"frequency_cm-1": 424, "symmetry": "E (⊥ c)", "relative_intensity": 2, "raman_active": true, "kinetic_energy": "O 81%, Nb 16%"}, {"frequency_cm-1": 428, "symmetry": "A (∥ c)", "relative_intensity": 7, "raman_active": true, "kinetic_energy": "O 78%, Nb 19%"}, {"frequency_cm-1": 433, "symmetry": "A (∥ c)", "relative_intensity": 0, "raman_active": true, "kinetic_energy": "O 74%, Nb 23%"}, {"frequency_cm-1": 435, "symmetry": "A (∥ c)", "relative_intensity": 2, "raman_active": true, "kinetic_energy": "O 79%, Nb 19%", "motion": "stretches Nb–O"}, {"frequency_cm-1": 439, "symmetry": "E (⊥ c)", "relative_intensity": 0, "raman_active": true, "kinetic_energy": "O 74%, Nb 25%"}, {"frequency_cm-1": 480, "symmetry": "E (⊥ c)", "relative_intensity": 2, "raman_active": true, "kinetic_energy": "O 95%"}, {"frequency_cm-1": 482, "symmetry": "E (⊥ c)", "relative_intensity": 41, "raman_active": true, "kinetic_energy": "O 95%", "motion": "stretches Nb–O"}, {"frequency_cm-1": 484, "symmetry": "A (∥ c)", "relative_intensity": 0, "raman_active": true, "kinetic_energy": "O 74%, Nb 21%"}, {"frequency_cm-1": 533, "symmetry": "A (∥ c)", "relative_intensity": 10, "raman_active": true, "kinetic_energy": "O 87%", "motion": "stretches Nb–O"}, {"frequency_cm-1": 582, "symmetry": "A (∥ c)", "relative_intensity": 0, "raman_active": true, "kinetic_energy": "O 98%"}, {"frequency_cm-1": 595, "symmetry": "A (∥ c)", "relative_intensity": 0, "raman_active": true, "kinetic_energy": "O 97%", "motion": "stretches Nb–O"}, {"frequency_cm-1": 645, "symmetry": "A (∥ c)", "relative_intensity": 100, "raman_active": true, "kinetic_energy": "O 93%", "motion": "stretches Nb–O"}, {"frequency_cm-1": 670, "symmetry": "A (∥ c)", "relative_intensity": 6, "raman_active": true, "kinetic_energy": "O 92%", "motion": "stretches Nb–O"}, {"frequency_cm-1": 687, "symmetry": "E (⊥ c)", "relative_intensity": 75, "raman_active": true, "kinetic_energy": "O 90%", "motion": "stretches Nb–O"}, {"frequency_cm-1": 715, "symmetry": "E (⊥ c)", "relative_intensity": 3, "raman_active": true, "kinetic_energy": "O 88%", "motion": "stretches Nb–O"}, {"frequency_cm-1": 900, "symmetry": "A (∥ c)", "relative_intensity": 0, "raman_active": true, "kinetic_energy": "O 99%", "motion": "stretches Nb–O"}, {"frequency_cm-1": 904, "symmetry": "E (⊥ c)", "relative_intensity": 17, "raman_active": true, "kinetic_energy": "O 92%", "motion": "stretches Nb–O"}, {"frequency_cm-1": 959, "symmetry": "E (⊥ c)", "relative_intensity": 0, "raman_active": true, "kinetic_energy": "O 95%", "motion": "stretches Nb–O"}]}, "ground_state": {"method": "r²SCAN", "program": "dft", "energy_above_hull_meV_per_atom": 72, "magnetic_order": "none"}, "notes_on_the_results": {"notes": ["The Born charges, as means over directions and each element's atoms, are 2.65 for Ge, 7.22 for Nb and −2.85 for O. A line's dipole needn't follow from the mean Born charges, since their principal values run from 1.77 to 3.39 for Ge and from −6.78 to −1.01 for O.", "The remaining notes are on the crystal's structure and ground state.", "Another structure of this formula, one built by analogy with a form of SnNb₂O₆, in space group Cc, lies 55 meV per atom below the crystal."]}, "run_times": {"this_property": ["r²SCAN DFPT Γ-point phonons, permittivity and Born charges with their ground state (27 atoms, 54 k-points, further k-points of its own for the field's response): 3.1 min on 16 vCPUs (Intel Xeon)."]}}